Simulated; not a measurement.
{"film": "amorphous In–Ga oxide (In:Ga = 1:1)", "defect": "one added O", "series": "Added O atoms in amorphous In–Ga oxide (In:Ga = 1:1), from site to site", "method": "Plane-wave PAW DFT in our DFT code, at the one k-point (¼, ¼, ¼) and at the film's own fixed lattice. r²SCAN found the structures, with the middle of a smooth cutoff at 330 eV in the searches and then at 540 eV. HSE06, DD-PBE0 and HISS are single points at those structures, at 510 eV. DD-PBE0 has 1/ε∞ = 0.275 of exact exchange, by the film's calculated ε∞, and HISS is a double range-separated hybrid. An even number of electrons was relaxed without spin, and then tested for a lower magnetic state in r²SCAN, but in the hybrids only at a peroxide's saddles with a narrow gap. \"HSE06, relaxed\" is no single point, but has each structure converged again in HSE06. At each charge DFT relaxed starting structures about the site. Where a first round of those gave a form of the wanted sort, with an even number of electrons, a learned potential proposed more. The lowest form of that sort was taken, which needn't be the lowest in the cell. Where hops were searched, it then settled, step by step, into any lower minimum that it reaches with its charge kept, either over less than 0.2 eV or, if that minimum is no hop away, by a way no higher than its lowest hop. The film wasn't annealed about it. At −2 the added O is an oxide ion like the rest, and is taken to be the one that is left over when all O are matched to the perfect film's sites by the least movement. At 0 two O are bonded, as a peroxide. The first starts lay within about 3.5 Å of the chosen O, and were followed wherever they relaxed to. The charge −1, which has one hole within 4.2 Å of the added O, was searched from their forms. A single hole counts as trapped if two atoms have at least 0.45 of its spin in r²SCAN, by Hirshfeld's moments. r²SCAN tends to spread a hole, and to distort the film too little about it. It may find none where a hybrid would, and the hybrids' single points may bind one too weakly. That, or a missed form, would make the correlation energy U too low. So a hole was also relaxed in HSE06 directly, with the metals pushed back from one O near the defect, and the spin set there. It began from r²SCAN's lowest minimum, or from the form with no hole, and r²SCAN's starts may include its result. In \"HSE06, relaxed\", levels and comparisons between sites take the lower of the two forms, unless that hole went over 4.2 Å away. Where it's over 0.1 eV the lower, those comparisons leave out the other methods' values that involve this charge, as a film's means always do. They leave out those values in every method where HSE06's hole didn't stay at the defect, and r²SCAN's lies over 0.2 eV above one that spread or went elsewhere. A hop moves the defect by over 1.5 Å, or changes which anions are bonded to each other. It keeps its charge all the way, and in r²SCAN has a barrier back of at least 0.15 eV. Ways on which the charge leaves for a band weren't aimed at, and don't count. An oxide ion often moves by pushing on the next, so any O within 3 Å of it may make that move. But where the spare's own place moves no more than 1.5 Å, it's called a rearrangement, and isn't ranked among the ion's hops. A peroxide's paths were searched without spin, so a lower one on which its two holes part would be missed. A hop's barrier is r²SCAN's highest saddle over the start, with no zero-point energy or correction for images. Where it has several, those within 0.1 eV of that one were tested too, and some lower ones, as where its prefactor is large. So was every saddle at which a peroxide's bond is over 1.6 Å long, or shared with a third O, as the hybrids raise those. Its rate adds the waiting time over any of them that lengthens the wait by a quarter or more in some method. An untested one may still be the slowest. A rate is along that one way, and counts no time in any minimum but the start. A hop's end may fall further. A single hop may be undone, so these aren't the activation energies of diffusion. Climbing-image nudged elastic bands (NEBs) ran towards the likeliest neighbouring minima. A saddle was sought at each hump, and any that converged was relaxed down both sides, until saddles, or NEBs with no hump, joined the two ends, or a few rounds had run. The lowest hops found are given, with each sort of end in turn. Rates are from harmonic transition-state theory with quantum modes and no thermal expansion, times Skodje and Truhlar's tunnelling factor for a parabolic barrier. A prefactor is one saddle's rate divided by exp(−barrier/kT), so it includes the zero-point energy, which the barrier leaves out. Every method's rate has r²SCAN's prefactor, in which any other mode within 15 cm⁻¹ of zero counts as 15. The modes are the whole cell's, at the lower cutoff. Structures and charges are r²SCAN's. A way that was still unjoined after a few rounds of NEBs was dropped, unless those put it under every joined hop, in which case more were run. In, Ga and Zn count as bonded to O, F or N within 2.65, 2.35 and 2.5 Å, and to Cl within 0.35 more. Two anions are bonded within 2.1 Å, or 2.3 with Cl. A metal's count of O leaves out an added O₂. Its bond to O is broken or made if it passes that length by 0.15 Å on both sides.", "film's_making": "The film is modelled by 8 cubic, periodic and stoichiometric cells of 180 atoms, with no surface and no hydrogen of their own. A learned potential cooled each from a melt, at 10 K/ps from 1,900 to 700 K, at no pressure. r²SCAN relaxed the cells to zero pressure, though a cube keeps a shear stress of about 1 GPa, and aged them: it put a vacancy (neutral, and +2) or a proton at each O, or a hydride beside each metal atom, relaxed, undid that and relaxed again, and kept any form that was over 0.04 eV lower with no O–O or metal–metal bond. A wider search can still find lower ones. A sputtered or ALD film isn't made so, and its structure may differ.", "known_errors": "At 14 sites of seven such defects in two compositions, r²SCAN's search was repeated with about twice the starts and paths. Two, of F and Cl in an O's place, found lower starts and hadn't ended. Of the others' 14 lowest barriers, eight stayed within 0.05 eV, and six fell, by 3 to 23%, so a lower hop is often missed. Converged again in cells four times as large, in r²SCAN at the lower cutoff, 13 barriers moved by 0.06 eV (root mean square; 4% of their mean), and one of them by about 20%. Another, which moves 26 atoms, didn't converge there. At the same structures, 94 r²SCAN barriers, none of them O₂'s, differed in VASP by 0.05 eV (root mean square; 4% of their mean), and the oxide ion's by 9%. Against the RPA at the same structures, 131 barriers of F, Cl, N₂ and the oxide ion differed by 8% in r²SCAN, 4% in HSE06, 5% in DD-PBE0 and 14% in HISS (root mean squares, over their mean of 1.3 eV). But 31 of a peroxide were on average 5% under the RPA's in r²SCAN, and 28% over it in HSE06, 33% in DD-PBE0 and 55% in HISS. These defects' prefactors weren't tested, and nor was the harmonic approximation.", "lab_check": "We know of no measured barrier or rate that is surely this defect's, so these values are unchecked.", "cell": {"atoms": "In36 Ga36 O108", "side_Å": 13.2, "film's_density_g/cm³": 6.02}, "site": "cell 3, site 149, an O that was chosen at random, apart from its cell's others", "charges": [{"charge": "−2", "start": {"it_is": "an oxide ion", "its_anions": [{"atom": "O", "its_metals_(and_how_many_O_each_has)": "Ga at 2.03 Å (6 O), In at 2.10 Å (6 O), In at 2.12 Å (6 O), In at 2.33 Å (6 O)", "Bader_charge_e": -1.29}]}, "other_charges'_lowest_forms,_with_electrons_at_the_conduction_edge": {"0": {"away_Å": 4.6, "over_this_start,_with_that_move_but_no_barrier_eV": {"r²SCAN": 2.07, "HSE06": 2.4, "DD-PBE0": 3.23, "HISS": 3.35, "HSE06, relaxed": 2.47}}, "−1": {"away_Å": 0.1, "over_this_start,_with_that_move_but_no_barrier_eV": {"r²SCAN": 1.07, "HSE06": 1.45, "DD-PBE0": 1.88, "HISS": 1.99, "HSE06, relaxed": 1.48}}}, "search": "22 relaxations at neighbouring places, 20 NEBs and 16 saddles, some of which may be the same", "hops": [{"hop": "the spare oxide ion moves on", "found_by": "the search from cell 3, site 111, which reached this same start", "the_spare's_place_moves,_whichever_O_takes_it,_by_Å": 3.97, "saddles_on_the_way": 3, "film's_change": {"furthest_move": "O by 2.10 Å", "move_over_0.5_Å": "10 O, 4 In and 1 Ga", "bonds_broken": "8 In–O and 3 Ga–O", "bonds_made": "6 In–O and 3 Ga–O"}, "saddle": {"its_unstable_mode_moves_most": "O", "moving_O's_metals": "Ga at 1.96 Å (6 O), In at 1.99 Å (5 O), In at 2.09 Å (6 O)", "atoms_within_3.5_Å_of_the_moving_O_xyz": "O 0.00 0.00 0.00; Ga 1.17 0.46 -1.50; In 1.10 -1.33 1.00; In -1.87 0.61 -0.69; O -0.49 0.99 -2.23; O 2.63 -0.23 -0.17; O -1.14 2.53 0.57; O 1.66 0.66 2.20; O -1.27 -2.53 0.40; In -0.12 1.70 2.33; O 1.76 2.31 -0.31; O -1.54 0.28 2.83; Ga 2.83 1.43 0.96; O 1.67 -1.10 -2.66; Ga 0.23 3.45 -0.20", "imaginary_wavenumber_cm⁻¹": 36}, "end": {"it_is": "an oxide ion", "its_anions": [{"atom": "O", "its_metals_(and_how_many_O_each_has)": "Ga at 1.94 Å (6 O), In at 2.02 Å (5 O), In at 2.10 Å (6 O)", "Bader_charge_e": -1.3}]}, "end_over_the_start_eV": {"r²SCAN": 0.71, "HSE06": 0.69, "DD-PBE0": 0.7, "HISS": 0.7, "HSE06, relaxed": 0.69}, "barrier_eV": {"r²SCAN": 1.06, "HSE06": 0.96, "DD-PBE0": 0.96, "HISS": 0.9, "HSE06, relaxed": 0.96}, "barrier's_range_across_methods": {"eV": 0.16, "percent_of_their_mean": 16}, "zero-point_change_eV": 0.0, "rates": {"100 °C": {"prefactor_THz": 37.0, "log10_of_the_rate_per_second": {"r²SCAN": -0.7, "HSE06": 0.6, "DD-PBE0": 0.6, "HISS": 1.4, "HSE06, relaxed": 0.6}, "range_in_decades": 2.1}, "250 °C": {"prefactor_THz": 42.0, "log10_of_the_rate_per_second": {"r²SCAN": 3.4, "HSE06": 4.4, "DD-PBE0": 4.4, "HISS": 5.0, "HSE06, relaxed": 4.4}, "range_in_decades": 1.5}, "400 °C": {"prefactor_THz": 45.0, "log10_of_the_rate_per_second": {"r²SCAN": 5.7, "HSE06": 6.5, "DD-PBE0": 6.5, "HISS": 6.9, "HSE06, relaxed": 6.5}, "range_in_decades": 1.2}}, "notes": ["Much of the cell rearranges on the way, so its barrier and prefactor may depend strongly on the cell's size."]}, {"hop": "the spare oxide ion moves on", "the_spare's_place_moves,_whichever_O_takes_it,_by_Å": 3.58, "saddles_on_the_way": 1, "film's_change": {"furthest_move": "O by 1.99 Å", "move_over_0.5_Å": "2 O, 2 In and 1 Ga", "bonds_broken": "2 In–O and 1 Ga–O", "bonds_made": "1 In–O and 3 Ga–O"}, "saddle": {"its_unstable_mode_moves_most": "O", "moving_O's_metals": "In at 2.02 Å (5 O), In at 2.10 Å (6 O)", "atoms_within_3.5_Å_of_the_moving_O_xyz": "O 0.00 0.00 0.00; In -0.15 0.92 1.79; In 0.12 -1.98 -0.69; Ga 2.32 0.56 -0.14; O 1.95 0.23 1.76; O -0.56 -0.88 -2.49; O 1.53 1.45 -1.71; O 2.08 -1.06 -1.39; O -1.74 1.86 -1.06; Ga -0.09 2.41 -1.43; O -0.09 -2.69 1.35; O -2.28 -0.07 2.05; In -2.36 0.04 -2.00; Ga 1.14 -0.30 -2.89; Ga -1.38 -1.76 2.37; O -0.08 -0.50 3.34", "imaginary_wavenumber_cm⁻¹": 120}, "end": {"it_is": "an oxide ion", "its_anions": [{"atom": "O", "its_metals_(and_how_many_O_each_has)": "Ga at 2.02 Å (5 O), Ga at 2.04 Å (6 O), In at 2.17 Å (6 O), In at 2.24 Å (6 O)", "Bader_charge_e": -1.33}]}, "end_over_the_start_eV": {"r²SCAN": 0.99, "HSE06": 1.04, "DD-PBE0": 1.08, "HISS": 1.28, "HSE06, relaxed": 1.04}, "barrier_eV": {"r²SCAN": 1.15, "HSE06": 1.21, "DD-PBE0": 1.24, "HISS": 1.42, "HSE06, relaxed": 1.22}, "barrier's_range_across_methods": {"eV": 0.27, "percent_of_their_mean": 22}, "zero-point_change_eV": -0.04, "rates": {"100 °C": {"prefactor_THz": 6.7, "log10_of_the_rate_per_second": {"r²SCAN": -2.7, "HSE06": -3.5, "DD-PBE0": -3.9, "HISS": -6.3, "HSE06, relaxed": -3.6}, "range_in_decades": 3.6}, "250 °C": {"prefactor_THz": 5.4, "log10_of_the_rate_per_second": {"r²SCAN": 1.7, "HSE06": 1.1, "DD-PBE0": 0.8, "HISS": -0.9, "HSE06, relaxed": 1.0}, "range_in_decades": 2.6}, "400 °C": {"prefactor_THz": 4.9, "log10_of_the_rate_per_second": {"r²SCAN": 4.1, "HSE06": 3.6, "DD-PBE0": 3.4, "HISS": 2.1, "HSE06, relaxed": 3.6}, "range_in_decades": 2.0}}}, {"hop": "the spare oxide ion moves on", "the_spare's_place_moves,_whichever_O_takes_it,_by_Å": 6.25, "saddles_on_the_way": 2, "film's_change": {"furthest_move": "O by 1.84 Å", "move_over_0.5_Å": "4 O, 3 Ga and 1 In", "bonds_broken": "2 In–O and 4 Ga–O", "bonds_made": "1 In–O and 4 Ga–O"}, "saddle": {"its_unstable_mode_moves_most": "Ga", "moving_O's_metals": "Ga at 1.89 Å (4 O), In at 2.16 Å (5 O), In at 2.23 Å (6 O)", "atoms_within_3.5_Å_of_the_moving_O_xyz": "O 0.00 0.00 0.00; Ga 1.18 -1.39 0.48; In -1.89 -0.91 -0.52; In 1.75 1.28 -0.53; Ga -1.15 1.15 1.88; O 2.33 -0.04 1.16; O -2.55 0.40 1.07; O 0.69 -2.18 2.01; O -1.04 -2.87 -0.25; O 2.62 -0.29 -1.56; O -2.00 -0.33 -2.47; O 0.48 1.84 -2.60; O -0.21 0.42 3.23; O 1.93 -2.71 -0.59; O 1.20 3.18 0.01", "imaginary_wavenumber_cm⁻¹": 119}, "end": {"it_is": "an oxide ion", "its_anions": [{"atom": "O", "its_metals_(and_how_many_O_each_has)": "Ga at 1.92 Å (5 O), Ga at 1.96 Å (6 O), In at 2.21 Å (6 O)", "Bader_charge_e": -1.3}]}, "end_over_the_start_eV": {"r²SCAN": 1.12, "HSE06": 1.06, "DD-PBE0": 1.05, "HISS": 1.03, "HSE06, relaxed": 1.07}, "barrier_eV": {"r²SCAN": 1.45, "HSE06": 1.42, "DD-PBE0": 1.43, "HISS": 1.45, "HSE06, relaxed": 1.43}, "barrier's_range_across_methods": {"eV": 0.03, "percent_of_their_mean": 2}, "zero-point_change_eV": -0.01, "other_saddles_that_slow_it": [{"over_r²SCAN's_highest_eV": {"r²SCAN": -0.03, "HSE06": -0.05, "DD-PBE0": -0.05, "HISS": -0.09}, "imaginary_wavenumber_cm⁻¹": 117, "zero-point_change_eV": 0.0, "prefactor_THz": {"100 °C": 3.0, "250 °C": 3.0, "400 °C": 3.0}}], "rates": {"100 °C": {"prefactor_THz": 4.2, "log10_of_the_rate_per_second": {"r²SCAN": -7.2, "HSE06": -6.7, "DD-PBE0": -6.7, "HISS": -7.0, "HSE06, relaxed": -6.8}, "range_in_decades": 0.5}, "250 °C": {"prefactor_THz": 4.0, "log10_of_the_rate_per_second": {"r²SCAN": -1.6, "HSE06": -1.2, "DD-PBE0": -1.3, "HISS": -1.4, "HSE06, relaxed": -1.3}, "range_in_decades": 0.4}, "400 °C": {"prefactor_THz": 3.9, "log10_of_the_rate_per_second": {"r²SCAN": 1.5, "HSE06": 1.8, "DD-PBE0": 1.7, "HISS": 1.6, "HSE06, relaxed": 1.7}, "range_in_decades": 0.3}}, "notes": ["Its rates count the other saddle given too, while the barrier and the prefactor beside them are those of r²SCAN's highest alone. A height over it is from single points at both saddles, as the search left them, with spin tested only at a narrow gap. Relaxed HSE06 takes HSE06's."]}], "barriers_of_the_other_hops_that_were_found,_in_r²SCAN_at_the_lower_cutoff_eV": [2.08, 2.15]}, {"charge": "0", "start": {"it_is": "a peroxide ion", "bonds": ["O–O at 1.488 Å"], "its_anions": [{"atom": "O", "its_metals_(and_how_many_O_each_has)": "Ga at 1.91 Å (4 O), In at 2.34 Å (6 O)", "Bader_charge_e": -0.7}, {"atom": "O", "its_metals_(and_how_many_O_each_has)": "In at 2.13 Å (6 O), In at 2.28 Å (6 O)", "Bader_charge_e": -0.72}]}, "other_charges'_lowest_forms,_with_electrons_at_the_conduction_edge": {"−1": {"away_Å": 4.5, "over_this_start,_with_that_move_but_no_barrier_eV": {"r²SCAN": -1.01, "HSE06": -0.95, "DD-PBE0": -1.35, "HISS": -1.36, "HSE06, relaxed": -0.99}}, "−2": {"away_Å": 4.6, "over_this_start,_with_that_move_but_no_barrier_eV": {"r²SCAN": -2.07, "HSE06": -2.4, "DD-PBE0": -3.23, "HISS": -3.35, "HSE06, relaxed": -2.47}}}, "search": "36 relaxations at neighbouring places, 14 NEBs and 15 saddles, some of which may be the same", "hops": [{"hop": "the O–O bond passes to another pair of O", "saddles_on_the_way": 2, "film's_change": {"furthest_move": "O by 2.07 Å", "move_over_0.5_Å": "3 O, 1 Ga and 2 In", "bonds_broken": "5 In–O and 1 Ga–O", "bonds_made": "4 In–O and 3 Ga–O"}, "saddle": {"its_unstable_mode_moves_most": "O", "bonds": ["O–O at 1.859 Å", "O–O at 1.962 Å"], "its_anions": [{"atom": "O", "its_metals_(and_how_many_O_each_has)": "Ga at 1.96 Å (5 O), In at 2.17 Å (5 O), In at 2.22 Å (6 O)", "Bader_charge_e": -1.01}, {"atom": "O", "its_metals_(and_how_many_O_each_has)": "In at 2.10 Å (6 O), In at 2.15 Å (7 O), In at 2.16 Å (5 O)", "Bader_charge_e": -1.06}, {"atom": "O", "its_metals_(and_how_many_O_each_has)": "Ga at 2.00 Å (5 O), In at 2.38 Å (7 O), In at 2.40 Å (6 O)", "Bader_charge_e": -0.68}], "moving_O's_metals": "Ga at 2.00 Å (5 O), In at 2.38 Å (7 O), In at 2.40 Å (6 O)", "atoms_within_3.5_Å_of_the_moving_O_xyz": "O 0.00 0.00 0.00; O 0.80 -1.36 -0.99; O -0.85 0.96 1.48; Ga 0.98 -1.45 0.96; In -2.04 -0.75 0.97; In 0.97 2.08 -0.73; O 1.79 -0.23 2.08; O -2.53 -0.25 -1.19; O -0.37 -2.42 1.68; O 2.59 0.86 -1.34; O -0.24 2.08 -2.49; In 0.67 1.65 2.75; O 1.97 2.39 1.13; O -0.56 3.30 0.03; In -2.28 2.40 0.75; In 3.02 -1.27 -1.02", "imaginary_wavenumber_cm⁻¹": 290}, "end": {"it_is": "a peroxide ion", "bonds": ["O–O at 1.513 Å"], "its_anions": [{"atom": "O", "its_metals_(and_how_many_O_each_has)": "Ga at 2.15 Å (5 O), In at 2.27 Å (7 O), In at 2.48 Å (6 O)", "Bader_charge_e": -0.7}, {"atom": "O", "its_metals_(and_how_many_O_each_has)": "In at 2.11 Å (6 O), In at 2.26 Å (5 O), In at 2.31 Å (7 O)", "Bader_charge_e": -0.75}]}, "end_over_the_start_eV": {"r²SCAN": 0.24, "HSE06": 0.17, "DD-PBE0": 0.15, "HISS": 0.05, "HSE06, relaxed": 0.13}, "barrier_eV": {"r²SCAN": 0.83, "HSE06": 1.1, "DD-PBE0": 1.15, "HISS": 1.29, "HSE06, relaxed": 1.09}, "barrier's_range_across_methods": {"eV": 0.45, "percent_of_their_mean": 42}, "zero-point_change_eV": 0.01, "rates": {"100 °C": {"prefactor_THz": 2.8, "log10_of_the_rate_per_second": {"r²SCAN": 1.2, "HSE06": -2.4, "DD-PBE0": -3.0, "HISS": -4.9, "HSE06, relaxed": -2.3}, "range_in_decades": 6.1}, "250 °C": {"prefactor_THz": 3.0, "log10_of_the_rate_per_second": {"r²SCAN": 4.4, "HSE06": 1.9, "DD-PBE0": 1.4, "HISS": 0.1, "HSE06, relaxed": 2.0}, "range_in_decades": 4.4}, "400 °C": {"prefactor_THz": 3.1, "log10_of_the_rate_per_second": {"r²SCAN": 6.2, "HSE06": 4.2, "DD-PBE0": 3.9, "HISS": 2.8, "HSE06, relaxed": 4.3}, "range_in_decades": 3.4}}}], "barriers_of_the_other_hops_that_were_found,_in_r²SCAN_at_the_lower_cutoff_eV": [1.33, 1.37, 1.56, 1.72, 1.72, 1.93, 2.12, 2.79], "notes": ["In r²SCAN, HSE06, DD-PBE0, HISS and relaxed HSE06, another charge's lowest form lies under the top of every hop that was found, so it may sooner change its charge in a film that has free electrons. Doing so in place may take more."]}], "note_on_the_runs": "A run of rough relaxations has up to four, with the time of all and the steps of the longest.", "run_times": ["rough r²SCAN relaxations of a search, in our DFT code, 21 runs (181 atoms): 415 to 2,055 s each on 4 vCPUs (AMD EPYC, Intel Xeon).", "rough r²SCAN bands, with their saddles and descents, in our DFT code, 52 runs (181 atoms): 263 to 5,857 s each on 4 vCPUs (AMD EPYC, Intel Xeon).", "r²SCAN saddle search and single point, in our DFT code, 5 runs (181 atoms): 283 to 563 s each on 8 vCPUs (AMD EPYC, Intel Xeon).", "single points in HSE06, DD-PBE0, HISS, with the search for lower states, in our DFT code, 5 runs (181 atoms): 742 to 2,758 s each on 16 vCPUs (AMD EPYC, Intel Xeon).", "HSE06 saddle search and single point, in our DFT code, 2 runs (181 atoms): 703 to 2,304 s each on 16 vCPUs (AMD EPYC, Intel Xeon).", "r²SCAN relaxation and single point, in our DFT code, 5 runs (181 atoms): 262 to 365 s each on 8 vCPUs (AMD EPYC, Intel Xeon).", "HSE06 relaxation and single point, in our DFT code, 3 runs (181 atoms): 406 to 2,719 s each on 16 vCPUs (AMD EPYC, Intel Xeon).", "the whole cell's rough r²SCAN force constants, by finite differences, in our DFT code, 9 runs (181 atoms): 195 to 254 s each on one H100.", "single points in HSE06, DD-PBE0, HISS, with the search for lower states, in our DFT code, 5 runs (181 atoms): 41 to 50 s each on one H100.", "HSE06 saddle search and single point, in our DFT code, 3 runs (181 atoms): 35 to 44 s each on one H100.", "single points in r²SCAN, HSE06, DD-PBE0, HISS, with the search for lower states, in our DFT code, 2 runs (181 atoms): 42 to 56 s each on one H100.", "HSE06 relaxation and single point, in our DFT code, 2 runs (181 atoms): 23 to 28 s each on one H100."]}